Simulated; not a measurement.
{"material": "Fm-3m Li₂Te(111) on P-4m2 AlGaAs₂(100) [zincblende (110)]", "family": "junctions of semiconductors and insulators", "design": {"substrate": "AlGaAs2", "film": "Li2Te", "fit": 1}, "method": "One abrupt interface between two stoichiometric slabs in vacuum, at 0 K, with the film strained to the substrate. Indices are on the axes of each space group's standard setting. Each crystal was relaxed beforehand in r²SCAN+rVV10 in VASP. The learned potential PET-MAD ranked its faces and endings, and with D3 chose the arrangement, and but for magnetic metals and some other magnets set the film's thinning and inner displacements and each slab's far face, which DFT holds as they are. r²SCAN+rVV10 in our DFT code (PAW, 480 eV, dipole correction) relaxed up to 6 Å on each side of the interface, and the same atoms of each slab alone, for up to three pairs of endings. The values are those of the pair with the highest work of separation less the cost of its two cuts, which is the potential's less what the bare slabs gain in DFT. Band edges are those of the unstrained bulk crystals in HSE06, plus any spin–orbit shift from r²SCAN in VASP, lined up by the atoms' potentials in each slab's middle, and followed to the interface along any field there.", "check_against_measurements": {"summary": "The valence offsets were compared with published measurements on 103 pairs, whatever face was measured, and the conduction offsets on 40, many of them derived from measured gaps. They were 0.91 and 0.93 eV off (root mean square). Half of the valence offsets were within 0.38 eV, but 19 missed by over 1 eV, and the worst by 3.9 eV. Sorted afterwards, those with a face that is said to be made neutral by a partly filled plane, or with a warning of a field, did no better than predicting no change, and those with a gap of over 6 eV were about 1.2 eV off. The work and the dipole are unchecked. About a fifth of the library was added after this comparison: most of its magnets, ordered alloys and semimetals, every crystal of over 24 atoms, and those with Pr, Nd or a noble gas.", "properties": {"valence offset": {"bar": "missed, with a mean error in a change of 0.92 eV, against a bar of 0.35 and 1.76 for predicting no change", "least_change_taken_as_resolved": "0.95 eV"}, "conduction offset": {"bar": "missed, with a mean error in a change of 0.70 eV, against a bar of 0.35 and 1.42 for predicting no change", "least_change_taken_as_resolved": "0.95 eV"}}}, "known_limit": "Our DFT code often warns that a k-mesh, which is shifted off Γ, lacks the crystal's symmetry. For 107 bulk crystals with that warning, the HSE06 gaps were within 0.1 eV of VASP's. Its effect on the slabs is untested.", "warnings": ["Under this face, AlGaAs₂'s ordered cell has planes with unlike shares of Ga and Al, where a random alloy's are alike. So its bare levels and the values belong to this ordering and ending, and needn't be the alloy's.", "AlGaAs₂ is a small ordered cell, which stands for a crystal whose mixed atoms are usually disordered. Its gap and band edges may differ from a random one's by a few tenths of an eV.", "Nothing tests how far the two crystals would react in time, or whether this interface could be grown. Other faces, endings or oxygen contents can give very different values."], "substrate": {"formula": "AlGaAs2", "space_group": "P-4m2", "lattice_lengths_A": [3.996, 3.996, 5.672], "face": "(100)", "cells_in_the_ending": 1, "outer_planes_before_relaxing": "AlAs, GaAs at 2.0 Å", "on_the_relaxed_bare_face": "each element's outermost atom lies at a depth of 0.0 Å for As, 0.7 Å for Al and 2.2 Å for Ga", "hse06_gap_eV": 1.75, "r2scan_rvv10_gap_without_spin_orbit_coupling_eV": 1.46, "spin_orbit_coupling_included": true, "bare_ionisation_energy_eV": 5.41, "bare_electron_affinity_eV": 3.66}, "film": {"formula": "Li2Te", "space_group": "Fm-3m", "lattice_lengths_A": [6.484, 6.484, 6.484], "face": "(111)", "cells_in_the_ending": 1, "outer_planes_before_relaxing": "Li, Te at 0.9 Å, Li at 1.9 Å", "on_the_relaxed_bare_face": "each element's outermost atom lies at a depth of 0.0 Å for Li and 0.7 Å for Te", "note": "The lattice lengths are the unstrained crystal's, and the bare levels the strained film's.", "hse06_gap_eV": 2.92, "r2scan_rvv10_gap_without_spin_orbit_coupling_eV": 2.86, "spin_orbit_coupling_included": true, "bare_ionisation_energy_eV": 4.56, "bare_electron_affinity_eV": 1.64}, "fit": "5 cells of Li₂Te(111) on 4 of AlGaAs₂(100), with [1-21] along [010], in 90.7 Å² and 171 atoms; the film is strained by +0.6% and −1.0% in the plane and +0.2% along its normal", "values": {"valence_offset_eV": -0.63, "conduction_offset_eV": 0.54, "work_of_separation_J_per_m2": 0.43, "shortest_distance_across_A": 2.47, "interface_dipole_eV": -1.48, "alignment": "straddling (type I), with the lower conduction edge in AlGaAs₂ and the higher valence edge in AlGaAs₂"}, "standard_errors": {}, "definitions": {"valence_offset_eV": "The film's valence edge less the substrate's.", "conduction_offset_eV": "The film's conduction edge less the substrate's.", "work_of_separation_J_per_m2": "The energy to part the interface into two relaxed slabs, with the film still strained.", "shortest_distance_across_A": "The shortest distance between an atom of the substrate and one of the film.", "interface_dipole_eV": "How far joining raises the film's levels against the substrate's, from where a common vacuum level puts them."}, "search": ["the learned potential PET-MAD, with D3's dispersion, relaxed 32 placings of 2 pairs of endings, and has a work of separation of 0.46 J/m² for this one", "AlGaAs₂ ends, before relaxing and in one cell of its face, in AlAs, GaAs at 2.0 Å", "Li₂Te ends, before relaxing and in one cell of its face, in Li, Te at 0.9 Å, Li at 1.9 Å", "AlGaAs₂'s indices are on its ordered cell's axes, and its (100) is the (110) face of its parent zincblende"], "other_endings": ["in the same DFT with AlGaAs₂ ending in GaAs, AlAs at 2.0 Å, which ranks 0.09 J/m² behind: valence offset +0.07 eV, conduction offset +1.24 eV, dipole −0.89 eV and work of separation 0.35 J/m², with a bare ionisation energy of 5.52 eV for AlGaAs₂ and Li–As nearest across (its joined cell's furthest atom, of Ga, moved 0.62 Å)"], "bonding": "shortest distance across 2.47 Å (Li–As, the film's atom first); contacts within 1.17 times their covalent radii and 0.7 Å of both atoms' shortest: Li–As 4.4 per nm² at 2.47–2.72 Å, Te–Al 2.2 per nm² at 2.87–2.94 Å", "structure": {"cell_A": [[-7.992, 0.0, 0.0], [-3.996, -11.344, 0.0], [0.0, 0.0, 56.0]], "symbols": "Ga As Al As Ga As Al As Ga As Al As Ga As Al As Ga As Al As Ga As Al As Ga As Al As Ga As Al As Ga As Al As Ga As Al As Ga As Al As Ga As Al As Ga As Al As Ga As Al As Ga As Al As Ga As Al As Ga As Al As Ga As Al As Ga As Al As Ga As Al As Ga As Al As Ga As Al As Ga As Al As Ga As Al As Li Te Li Li Te Li Li Te Li Li Te Li Li Te Li Li Te Li Li Te Li Li Te Li Li Te Li Li Te Li Li Te Li Li Te Li Li Te Li Li Te Li Li Te Li Li Te Li Li Te Li Li Te Li Li Te Li Li Te Li Li Te Li Li Te Li Li Te Li Li Te Li Li Te Li", "substrate_atoms": 96, "positions_from_the_learned_potential_A": [[-7.99, -6.09, 8.18], [-6.0, -1.59, 7.49], [-5.99, -2.83, 9.62], [-7.99, -4.24, 9.73], [-7.99, -5.69, 11.73], [-5.99, -1.46, 11.69], [-5.99, -2.84, 13.71], [-7.99, -4.25, 13.71], [-7.99, -5.67, 15.71], [-5.99, -1.42, 15.71], [-5.99, -2.84, 17.71], [-7.99, -4.25, 17.71], [-7.99, -5.67, 19.7], [-5.99, -1.42, 19.7], [-5.99, -2.84, 21.7], [-7.99, -4.25, 21.7], [-7.99, -5.67, 23.7], [-5.99, -1.42, 23.7], [-5.99, -2.83, 25.72], [-8.0, -4.26, 25.7], [-8.01, -5.68, 27.7], [-5.97, -1.42, 27.74], [-6.01, -2.93, 29.69], [-7.97, -4.37, 29.74], [-4.0, -6.09, 8.18], [-2.0, -1.59, 7.49], [-2.0, -2.83, 9.62], [-4.0, -4.24, 9.73], [-3.99, -5.69, 11.73], [-2.0, -1.46, 11.69], [-2.0, -2.84, 13.71], [-4.0, -4.25, 13.71], [-4.0, -5.67, 15.71], [-2.0, -1.42, 15.71], [-2.0, -2.84, 17.71], [-4.0, -4.25, 17.71], [-4.0, -5.67, 19.7], [-2.0, -1.42, 19.7], [-2.0, -2.84, 21.7], [-4.0, -4.25, 21.7], [-4.0, -5.67, 23.7], [-2.0, -1.42, 23.7], [-2.01, -2.85, 25.67], [-4.0, -4.26, 25.7], [-3.98, -5.63, 27.74], [-2.01, -1.39, 27.65], [-1.99, -3.19, 29.24], [-4.01, -4.34, 29.83], [-4.0, -0.42, 8.18], [-6.0, -7.26, 7.49], [-5.99, -8.5, 9.62], [-7.99, -9.91, 9.73], [-3.99, -0.02, 11.73], [-5.99, -7.13, 11.69], [-5.99, -8.51, 13.71], [-7.99, -9.92, 13.71], [-4.0, 0.0, 15.71], [-5.99, -7.09, 15.71], [-5.99, -8.51, 17.71], [-7.99, -9.92, 17.71], [-4.0, 0.0, 19.7], [-5.99, -7.09, 19.7], [-5.99, -8.51, 21.7], [-7.99, -9.92, 21.7], [-4.0, 0.0, 23.7], [-5.99, -7.09, 23.7], [-5.99, -8.51, 25.67], [-8.0, -9.9, 25.69], [-8.01, -11.3, 27.7], [-5.99, -7.06, 27.65], [-6.04, -8.87, 29.22], [-7.99, -10.12, 29.86], [-7.99, -0.42, 8.18], [-9.99, -7.26, 7.49], [-9.99, -8.5, 9.62], [-4.0, -9.91, 9.73], [-7.99, -0.02, 11.73], [-9.99, -7.13, 11.69], [-9.99, -8.51, 13.71], [-4.0, -9.92, 13.71], [0.0, 0.0, 15.71], [-9.99, -7.09, 15.71], [-9.99, -8.51, 17.71], [-4.0, -9.92, 17.71], [0.0, 0.0, 19.7], [-9.99, -7.09, 19.7], [-9.99, -8.51, 21.7], [-4.0, -9.92, 21.7], [0.0, 0.0, 23.7], [-9.99, -7.09, 23.7], [-10.0, -8.48, 25.74], [-3.99, -9.92, 25.68], [-7.97, -0.01, 27.66], [-10.0, -7.1, 27.81], [-10.01, -8.76, 29.67], [-4.05, -10.08, 29.71], [-7.46, -4.07, 48.51], [-0.81, -1.8, 47.85], [-6.13, -10.87, 46.88], [-0.81, -1.8, 45.03], [-6.14, -10.87, 44.09], [-7.47, -4.07, 43.16], [-6.14, -10.87, 41.28], [-7.47, -4.07, 40.34], [-0.81, -1.8, 39.4], [-7.47, -4.07, 37.53], [-0.78, -1.8, 36.65], [-6.15, -10.87, 35.8], [-0.81, -1.8, 33.85], [-6.15, -1.85, 32.36], [-7.65, -4.27, 32.18], [-3.46, -6.34, 48.51], [-4.8, -4.07, 47.85], [-6.13, -1.8, 46.88], [-4.8, -4.07, 45.03], [-6.14, -1.8, 44.09], [-3.48, -6.34, 43.16], [-6.14, -1.8, 41.28], [-3.48, -6.34, 40.34], [-4.81, -4.07, 39.4], [-3.48, -6.34, 37.53], [-4.85, -4.06, 36.61], [-6.15, -1.81, 35.76], [-4.85, -4.09, 33.78], [-2.18, -3.99, 33.14], [-3.6, -5.98, 31.82], [-11.45, -10.87, 48.51], [-4.8, -8.61, 47.85], [-6.13, -6.33, 46.88], [-4.8, -8.61, 45.03], [-6.14, -6.34, 44.09], [-11.47, -10.87, 43.16], [-6.14, -6.34, 41.28], [-11.47, -10.87, 40.34], [-4.81, -8.6, 39.4], [-11.47, -10.87, 37.53], [-4.79, -8.59, 36.63], [-6.16, -6.36, 35.65], [-4.81, -8.58, 33.8], [-10.19, -8.44, 32.6], [-11.68, -10.89, 32.01], [-7.46, -8.6, 48.51], [-8.8, -6.34, 47.85], [-2.14, -4.06, 46.88], [-8.8, -6.34, 45.03], [-2.15, -4.07, 44.09], [-7.47, -8.6, 43.16], [-2.15, -4.07, 41.28], [-7.47, -8.6, 40.34], [-8.81, -6.34, 39.4], [-7.47, -8.6, 37.53], [-8.82, -6.36, 36.63], [-2.17, -4.06, 35.8], [-8.83, -6.32, 33.81], [-6.16, -6.41, 32.91], [-7.44, -8.71, 32.08], [-3.46, -1.8, 48.51], [-8.8, -10.87, 47.85], [-10.13, -8.6, 46.88], [-8.8, -10.87, 45.03], [-10.14, -8.6, 44.09], [-3.48, -1.8, 43.16], [-10.14, -8.6, 41.28], [-3.48, -1.8, 40.34], [-8.81, -10.87, 39.4], [-3.48, -1.8, 37.53], [-8.86, -10.87, 36.54], [-10.16, -8.57, 35.65], [-8.84, -10.86, 33.61], [-6.15, -10.9, 33.16], [-3.38, -1.75, 32.07]], "relaxed_positions_A": [[-7.99, -6.09, 8.18], [-6.0, -1.59, 7.49], [-5.99, -2.83, 9.62], [-7.99, -4.24, 9.73], [-7.99, -5.69, 11.73], [-5.99, -1.46, 11.69], [-5.99, -2.84, 13.71], [-7.99, -4.25, 13.71], [-7.99, -5.67, 15.71], [-5.99, -1.42, 15.71], [-5.99, -2.84, 17.71], [-7.99, -4.25, 17.71], [-7.99, -5.67, 19.7], [-5.99, -1.42, 19.7], [-5.99, -2.84, 21.7], [-7.99, -4.25, 21.7], [-7.99, -5.67, 23.7], [-5.99, -1.42, 23.7], [-5.99, -2.83, 25.73], [-7.99, -4.26, 25.69], [-8.01, -5.67, 27.7], [-5.98, -1.41, 27.75], [-6.03, -2.92, 29.7], [-7.98, -4.38, 29.74], [-4.0, -6.09, 8.18], [-2.0, -1.59, 7.49], [-2.0, -2.83, 9.62], [-4.0, -4.24, 9.73], [-3.99, -5.69, 11.73], [-2.0, -1.46, 11.69], [-2.0, -2.84, 13.71], [-4.0, -4.25, 13.71], [-4.0, -5.67, 15.71], [-2.0, -1.42, 15.71], [-2.0, -2.84, 17.71], [-4.0, -4.25, 17.71], [-4.0, -5.67, 19.7], [-2.0, -1.42, 19.7], [-2.0, -2.84, 21.7], [-4.0, -4.25, 21.7], [-4.0, -5.67, 23.7], [-2.0, -1.42, 23.7], [-2.01, -2.85, 25.68], [-4.0, -4.26, 25.69], [-3.99, -5.62, 27.74], [-2.01, -1.39, 27.66], [-2.0, -3.21, 29.24], [-4.03, -4.35, 29.83], [-4.0, -0.42, 8.18], [-6.0, -7.26, 7.49], [-5.99, -8.5, 9.62], [-7.99, -9.91, 9.73], [-3.99, -0.02, 11.73], [-5.99, -7.13, 11.69], [-5.99, -8.51, 13.71], [-7.99, -9.92, 13.71], [-4.0, 0.0, 15.71], [-5.99, -7.09, 15.71], [-5.99, -8.51, 17.71], [-7.99, -9.92, 17.71], [-4.0, 0.0, 19.7], [-5.99, -7.09, 19.7], [-5.99, -8.51, 21.7], [-7.99, -9.92, 21.7], [-4.0, 0.0, 23.7], [-5.99, -7.09, 23.7], [-5.99, -8.51, 25.68], [-8.0, -9.91, 25.69], [-8.01, -11.3, 27.7], [-5.99, -7.05, 27.66], [-6.04, -8.87, 29.22], [-8.0, -10.12, 29.85], [-7.99, -0.42, 8.18], [-9.99, -7.26, 7.49], [-9.99, -8.5, 9.62], [-4.0, -9.91, 9.73], [-7.99, -0.02, 11.73], [-9.99, -7.13, 11.69], [-9.99, -8.51, 13.71], [-4.0, -9.92, 13.71], [0.0, 0.0, 15.71], [-9.99, -7.09, 15.71], [-9.99, -8.51, 17.71], [-4.0, -9.92, 17.71], [0.0, 0.0, 19.7], [-9.99, -7.09, 19.7], [-9.99, -8.51, 21.7], [-4.0, -9.92, 21.7], [0.0, 0.0, 23.7], [-9.99, -7.09, 23.7], [-10.0, -8.48, 25.74], [-3.99, -9.93, 25.68], [-7.97, -0.01, 27.67], [-10.0, -7.1, 27.81], [-10.01, -8.75, 29.67], [-4.04, -10.06, 29.71], [-7.46, -4.07, 48.58], [-0.81, -1.8, 47.91], [-6.13, -10.87, 46.94], [-0.81, -1.8, 45.1], [-6.14, -10.88, 44.16], [-7.47, -4.07, 43.22], [-6.14, -10.88, 41.34], [-7.47, -4.07, 40.41], [-0.81, -1.8, 39.47], [-7.47, -4.07, 37.59], [-0.78, -1.8, 36.7], [-6.15, -10.88, 35.82], [-0.81, -1.8, 33.9], [-6.14, -1.87, 32.37], [-7.65, -4.28, 32.19], [-3.46, -6.34, 48.58], [-4.8, -4.07, 47.91], [-6.13, -1.8, 46.94], [-4.8, -4.07, 45.1], [-6.14, -1.8, 44.16], [-3.48, -6.34, 43.22], [-6.14, -1.8, 41.34], [-3.48, -6.34, 40.41], [-4.81, -4.07, 39.47], [-3.48, -6.34, 37.59], [-4.85, -4.06, 36.65], [-6.15, -1.82, 35.8], [-4.85, -4.1, 33.81], [-2.18, -3.99, 33.14], [-3.59, -6.0, 31.82], [-11.45, -10.88, 48.58], [-4.8, -8.61, 47.91], [-6.13, -6.34, 46.94], [-4.8, -8.61, 45.1], [-6.14, -6.34, 44.16], [-11.47, -10.88, 43.22], [-6.14, -6.34, 41.34], [-11.47, -10.88, 40.41], [-4.81, -8.61, 39.47], [-11.47, -10.88, 37.59], [-4.79, -8.6, 36.67], [-6.16, -6.37, 35.68], [-4.81, -8.58, 33.84], [-10.18, -8.45, 32.59], [-11.67, -10.91, 32.0], [-7.46, -8.61, 48.58], [-8.8, -6.34, 47.91], [-2.14, -4.07, 46.94], [-8.8, -6.34, 45.1], [-2.15, -4.07, 44.16], [-7.47, -8.61, 43.22], [-2.15, -4.07, 41.34], [-7.47, -8.61, 40.41], [-8.81, -6.34, 39.47], [-7.47, -8.61, 37.59], [-8.82, -6.36, 36.66], [-2.17, -4.06, 35.82], [-8.83, -6.32, 33.84], [-6.16, -6.42, 32.91], [-7.43, -8.72, 32.11], [-3.46, -1.8, 48.58], [-8.8, -10.88, 47.91], [-10.13, -8.6, 46.94], [-8.8, -10.88, 45.1], [-10.14, -8.61, 44.16], [-3.48, -1.8, 43.22], [-10.14, -8.61, 41.34], [-3.48, -1.8, 40.41], [-8.81, -10.88, 39.47], [-3.48, -1.8, 37.59], [-8.86, -10.87, 36.57], [-10.16, -8.57, 35.69], [-8.84, -10.86, 33.67], [-6.13, -10.9, 33.16], [-3.37, -1.74, 32.07]], "largest_force_eV_per_A": 0.034}, "run_times": ["structure search with the learned potential PET-MAD and D3 (171 atoms): 326 s on 16 vCPUs (AMD EPYC).", "r²SCAN+rVV10 potentials and edges of a bulk crystal in our DFT code, 2 runs (3 to 4 atoms): 5 to 7 s each on 16 vCPUs (AMD EPYC, Intel Xeon).", "HSE06 band edges of a bulk crystal in our DFT code, 2 runs (3 to 4 atoms): 6 to 9 s each on 16 vCPUs (AMD EPYC, Intel Xeon).", "r²SCAN+rVV10 relaxation of a slab in our DFT code, 5 runs (75 to 171 atoms): 52 to 699 s each on 16 vCPUs (Intel Xeon).", "r²SCAN+rVV10 single point of a slab in our DFT code, 5 runs (75 to 171 atoms): 43 to 573 s each on 16 vCPUs (Intel Xeon)."]}